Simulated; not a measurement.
{"series": "Adsorption of the hydrogen halides on amorphous SiO₂ with 4.1 Si–CH₃ per nm², beyond DFT", "what_changes": "the halogen", "about": "These values are gathered from the members' own records, and the series may have further members that aren't given here. A pair of members is compared in the methods that have both. The methods disagree on it if two put it in opposite orders, each by more than any stated margin, and it's otherwise too close to tell if one is within that margin. Signs are counted likewise. A percentage is null where the mean size is within the margin. Agreement between methods doesn't show that they're right.", "quantities": [{"quantity": "adsorption energy, in eV", "methods_and_checks": ["Plane-wave PAW DFT, with one adsorbate in a periodic slab's cell. A learned potential proposed the poses, r²SCAN+rVV10 relaxed the best, and the other functionals took its lowest structure, which they relaxed again on metals and left as it was elsewhere, so another form may be lower in them. Each value is for the lowest structure found in which the adsorbate stays whole, counted from the clean slab and the free adsorbate, and is negative for binding. A member that reacted in every start, or in effect in its lowest structure, is missing. Reactions weren't searched for and no barrier was calculated, so a member with no remark on a lower product may be only metastable too. Members can also differ in their cell, as each one's coverage shows, and unlike surfaces in their slab's thickness and in how fully they're ended. The methods beyond DFT are single points on r²SCAN+rVV10's structures. The RPA takes the whole slab and PBEsol's orbitals, and rSE adds renormalised single excitations. A CCSD(T)-corrected value is RPA+rSE's on the slab, or failing that r²SCAN+rVV10's, plus CCSD(T)'s difference from it on a capped cluster."], "members": [{"member": "HF", "note": "0.7 per nm²; hydrogen-bonded, reaching below the outermost atoms; in r²SCAN+rVV10 its class is unchecked against measurements; in CCSD(T) its class is unchecked against measurements", "CCSD(T)-corrected": -0.38, "RPA+rSE": -0.42, "RPA": -0.31, "r²SCAN+rVV10": -0.48, "rev-vdW-DF2": -0.4, "RPBE-D3": -0.34, "HSE06-D3": -0.39, "ωB97M-V": -0.42}, {"member": "HCl", "note": "0.7 per nm²; hydrogen-bonded, reaching below the outermost atoms; in r²SCAN+rVV10 its class is unchecked against measurements; in CCSD(T) its class is unchecked against measurements", "CCSD(T)-corrected": -0.33, "RPA+rSE": -0.33, "RPA": -0.27, "r²SCAN+rVV10": -0.37, "rev-vdW-DF2": -0.36, "RPBE-D3": -0.37, "HSE06-D3": -0.4, "ωB97M-V": -0.36}], "agreement": {"margin": 0.05, "all methods": {"on_each_member's_sign": {"agree": 2, "disagree": 0}, "on_each_pair's_order": {"agree": 0, "disagree": 0, "too_close_to_tell": 1}}, "RPA+rSE against CCSD(T)-corrected": {"on_each_member's_sign": {"agree": 2, "disagree": 0}, "on_each_pair's_order": {"agree": 0, "disagree": 0, "too_close_to_tell": 1}, "mean_difference": -0.02, "mean_absolute_difference_as_percent_of_the_mean_size": 5.6, "mean_absolute_difference_in_changes_between_members_as_percent_of_their_mean_size": null}, "RPA against CCSD(T)-corrected": {"on_each_member's_sign": {"agree": 2, "disagree": 0}, "on_each_pair's_order": {"agree": 0, "disagree": 0, "too_close_to_tell": 1}, "mean_difference": 0.065, "mean_absolute_difference_as_percent_of_the_mean_size": 18.3, "mean_absolute_difference_in_changes_between_members_as_percent_of_their_mean_size": null}, "r²SCAN+rVV10 against CCSD(T)-corrected": {"on_each_member's_sign": {"agree": 2, "disagree": 0}, "on_each_pair's_order": {"agree": 0, "disagree": 0, "too_close_to_tell": 1}, "mean_difference": -0.07, "mean_absolute_difference_as_percent_of_the_mean_size": 19.7, "mean_absolute_difference_in_changes_between_members_as_percent_of_their_mean_size": null}, "rev-vdW-DF2 against CCSD(T)-corrected": {"on_each_member's_sign": {"agree": 2, "disagree": 0}, "on_each_pair's_order": {"agree": 0, "disagree": 0, "too_close_to_tell": 1}, "mean_difference": -0.025, "mean_absolute_difference_as_percent_of_the_mean_size": 7.0, "mean_absolute_difference_in_changes_between_members_as_percent_of_their_mean_size": null}, "RPBE-D3 against CCSD(T)-corrected": {"on_each_member's_sign": {"agree": 2, "disagree": 0}, "on_each_pair's_order": {"agree": 0, "disagree": 0, "too_close_to_tell": 1}, "mean_difference": 0.0, "mean_absolute_difference_as_percent_of_the_mean_size": 11.3, "mean_absolute_difference_in_changes_between_members_as_percent_of_their_mean_size": null}, "HSE06-D3 against CCSD(T)-corrected": {"on_each_member's_sign": {"agree": 2, "disagree": 0}, "on_each_pair's_order": {"agree": 0, "disagree": 0, "too_close_to_tell": 1}, "mean_difference": -0.04, "mean_absolute_difference_as_percent_of_the_mean_size": 11.3, "mean_absolute_difference_in_changes_between_members_as_percent_of_their_mean_size": null}, "ωB97M-V against CCSD(T)-corrected": {"on_each_member's_sign": {"agree": 2, "disagree": 0}, "on_each_pair's_order": {"agree": 0, "disagree": 0, "too_close_to_tell": 1}, "mean_difference": -0.035, "mean_absolute_difference_as_percent_of_the_mean_size": 9.9, "mean_absolute_difference_in_changes_between_members_as_percent_of_their_mean_size": null}}}]}